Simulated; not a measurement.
{"series": "A film of a tetragonal (P4₂/nmc) fluorite-type crystal (100), 8 cation planes thick, at the polar bulk's lattice, between Mo(110) electrodes", "what_changes": "the film", "about": "These values are gathered from the members' own records, and the series may have further members that aren't given here. A pair of members is compared in the methods that have both. The methods disagree on it if two put it in opposite orders, each by more than any stated margin, and it's otherwise too close to tell if one is within that margin. Signs are counted likewise. A percentage is null where the mean size is within the margin. Agreement between methods doesn't show that they're right.", "quantities": [{"quantity": "the mean of the two faces' electron barriers, with HSE06's band edges, in eV", "methods_and_checks": ["Each is a shorted, periodic stack at 0 K, relaxed in r²SCAN+rVV10 in VASP from one domain, with interfaces that the learned potential PET-MAD proposed. The other methods are single points on that structure. The electrodes are strained onto the film, by amounts and in cells that can differ between members. An alloy is one ordered arrangement. A stack with an electrode of pure Fe, Co or Ni has collinear spin, and any other has no spin, even if it's magnetic. A barrier is the distance from the Fermi level to the film's band edge, extrapolated to its outermost cations along the straight line of the electrostatic potential at its middle's atoms, whose slope is the field. In a polar (001) fluorite that line is fitted with a tail from each face, which falls to 31% a plane, so its field is the one that the middle would have without the faces' distortions. The values with HSE06's edges are r²SCAN+rVV10's, moved by HSE06's shift of the edge in the film's bulk, so for one bulk their changes are r²SCAN+rVV10's own. These ideal interfaces miss our marks against measured ones, which are rough, oxidised and full of defects. Our 52 barriers with HSE06's edges are a mean of 0.6 eV (28%) off, counting three that we couldn't calculate as wholly wrong, and their changes between electrodes 0.47 eV (94%), with 71% of signs right. In GaN the Fermi level always came out too near the valence band, by up to 1.2 eV. In our own tests, HSE06 in the whole stack differed from its edges alone by a mean of 0.15 eV, and by up to 0.7 (25%). An electrode twice as thick moved two stacks' barriers by up to 0.07 eV (3%), and Quantum ESPRESSO matched VASP's PBEsol barriers to a mean of 0.01 eV (under 1%). Faces of nearly the same energy can have very different barriers, and the search can miss a lower one. Between HfO₂, Hf₀.₅Zr₀.₅O₂ and ZrO₂ on one electrode, beyond the usual shift between those films, 30% of the barriers differed by over 0.25 eV (14% of their mean), and the worst by 2.5 eV, which can reverse the change on switching. So such a difference may come from the face that was found, and not from the film or electrode."], "members": [{"member": "HfO₂", "note": "Its cell has 79 Å², with an electrode strained by up to 2%. The film is reconstructed at a face, which can move a barrier by several tenths of an eV.", "HSE06's edges on r²SCAN+rVV10's line-up": 1.84}, {"member": "Hf₀.₅Zr₀.₅O₂", "note": "Its cell has 79 Å², with an electrode strained by up to 3%.", "HSE06's edges on r²SCAN+rVV10's line-up": 1.59}, {"member": "ZrO₂", "note": "Its cell has 80 Å², with an electrode strained by up to 3%.", "HSE06's edges on r²SCAN+rVV10's line-up": 1.31}]}, {"quantity": "the mean of the two faces' electron barriers, in eV", "methods_and_checks": ["Each is a shorted, periodic stack at 0 K, relaxed in r²SCAN+rVV10 in VASP from one domain, with interfaces that the learned potential PET-MAD proposed. The other methods are single points on that structure. The electrodes are strained onto the film, by amounts and in cells that can differ between members. An alloy is one ordered arrangement. A stack with an electrode of pure Fe, Co or Ni has collinear spin, and any other has no spin, even if it's magnetic. A barrier is the distance from the Fermi level to the film's band edge, extrapolated to its outermost cations along the straight line of the electrostatic potential at its middle's atoms, whose slope is the field. In a polar (001) fluorite that line is fitted with a tail from each face, which falls to 31% a plane, so its field is the one that the middle would have without the faces' distortions. These ideal interfaces miss our marks against measured ones, which are rough, oxidised and full of defects. Our 52 barriers with HSE06's edges are a mean of 0.6 eV (28%) off, counting three that we couldn't calculate as wholly wrong, and their changes between electrodes 0.47 eV (94%), with 71% of signs right. In GaN the Fermi level always came out too near the valence band, by up to 1.2 eV. In our own tests, HSE06 in the whole stack differed from its edges alone by a mean of 0.15 eV, and by up to 0.7 (25%). An electrode twice as thick moved two stacks' barriers by up to 0.07 eV (3%), and Quantum ESPRESSO matched VASP's PBEsol barriers to a mean of 0.01 eV (under 1%). Faces of nearly the same energy can have very different barriers, and the search can miss a lower one. Between HfO₂, Hf₀.₅Zr₀.₅O₂ and ZrO₂ on one electrode, beyond the usual shift between those films, 30% of the barriers differed by over 0.25 eV (14% of their mean), and the worst by 2.5 eV, which can reverse the change on switching. So such a difference may come from the face that was found, and not from the film or electrode."], "members": [{"member": "HfO₂", "note": "Its cell has 79 Å², with an electrode strained by up to 2%. The film is reconstructed at a face, which can move a barrier by several tenths of an eV.", "r²SCAN+rVV10": 1.46, "PBEsol": 1.18, "LDA": 1.11, "RPBE": 1.36, "TASK": 1.85}, {"member": "Hf₀.₅Zr₀.₅O₂", "note": "Its cell has 79 Å², with an electrode strained by up to 3%.", "r²SCAN+rVV10": 1.16, "PBEsol": 0.93, "LDA": 0.88, "RPBE": 0.99, "TASK": 1.4}, {"member": "ZrO₂", "note": "Its cell has 80 Å², with an electrode strained by up to 3%.", "r²SCAN+rVV10": 0.88, "PBEsol": 0.68, "LDA": 0.64, "RPBE": 0.73, "TASK": 1.09}], "agreement": {"margin": 0.05, "all methods": {"on_each_member's_sign": {"agree": 3, "disagree": 0}, "on_each_pair's_order": {"agree": 3, "disagree": 0}}, "PBEsol against r²SCAN+rVV10": {"on_each_member's_sign": {"agree": 3, "disagree": 0}, "on_each_pair's_order": {"agree": 3, "disagree": 0}, "mean_difference": -0.237, "mean_absolute_difference_as_percent_of_the_mean_size": 20.3, "mean_absolute_difference_in_changes_between_members_as_percent_of_their_mean_size": 13.8}, "LDA against r²SCAN+rVV10": {"on_each_member's_sign": {"agree": 3, "disagree": 0}, "on_each_pair's_order": {"agree": 3, "disagree": 0}, "mean_difference": -0.29, "mean_absolute_difference_as_percent_of_the_mean_size": 24.9, "mean_absolute_difference_in_changes_between_members_as_percent_of_their_mean_size": 19.0}, "RPBE against r²SCAN+rVV10": {"on_each_member's_sign": {"agree": 3, "disagree": 0}, "on_each_pair's_order": {"agree": 3, "disagree": 0}, "mean_difference": -0.14, "mean_absolute_difference_as_percent_of_the_mean_size": 12.0, "mean_absolute_difference_in_changes_between_members_as_percent_of_their_mean_size": 12.1}, "TASK against r²SCAN+rVV10": {"on_each_member's_sign": {"agree": 3, "disagree": 0}, "on_each_pair's_order": {"agree": 3, "disagree": 0}, "mean_difference": 0.28, "mean_absolute_difference_as_percent_of_the_mean_size": 24.0, "mean_absolute_difference_in_changes_between_members_as_percent_of_their_mean_size": 31.0}}}, {"quantity": "the energy over the polar capacitor's, in meV per formula unit", "methods_and_checks": ["Each is a shorted, periodic stack at 0 K, relaxed in r²SCAN+rVV10 in VASP from one domain, with interfaces that the learned potential PET-MAD proposed. The other methods are single points on that structure. The electrodes are strained onto the film, by amounts and in cells that can differ between members. An alloy is one ordered arrangement. A stack with an electrode of pure Fe, Co or Ni has collinear spin, and any other has no spin, even if it's magnetic. These energies have no measured values to be checked against. Faces of nearly the same energy can have very different barriers, and the search can miss a lower one. Between HfO₂, Hf₀.₅Zr₀.₅O₂ and ZrO₂ on one electrode, beyond the usual shift between those films, 30% of the barriers differed by over 0.25 eV (14% of their mean), and the worst by 2.5 eV, which can reverse the change on switching. So such a difference may come from the face that was found, and not from the film or electrode."], "members": [{"member": "HfO₂", "note": "Its cell has 79 Å², with an electrode strained by up to 2%. The film is reconstructed at a face, which can move a barrier by several tenths of an eV.", "r²SCAN+rVV10": 75.86, "PBEsol": 67.66, "LDA": 58.2, "RPBE": 85.56}, {"member": "Hf₀.₅Zr₀.₅O₂", "note": "Its cell has 79 Å², with an electrode strained by up to 3%.", "r²SCAN+rVV10": 49.49, "PBEsol": 45.0, "LDA": 37.02, "RPBE": 60.73}, {"member": "ZrO₂", "note": "Its cell has 80 Å², with an electrode strained by up to 3%.", "r²SCAN+rVV10": 31.63, "PBEsol": 31.2, "LDA": 21.75, "RPBE": 50.54}], "agreement": {"margin": 3.0, "all methods": {"on_each_member's_sign": {"agree": 3, "disagree": 0}, "on_each_pair's_order": {"agree": 3, "disagree": 0}}, "PBEsol against r²SCAN+rVV10": {"on_each_member's_sign": {"agree": 3, "disagree": 0}, "on_each_pair's_order": {"agree": 3, "disagree": 0}, "mean_difference": -4.37, "mean_absolute_difference_as_percent_of_the_mean_size": 8.4, "mean_absolute_difference_in_changes_between_members_as_percent_of_their_mean_size": 17.6}, "LDA against r²SCAN+rVV10": {"on_each_member's_sign": {"agree": 3, "disagree": 0}, "on_each_pair's_order": {"agree": 3, "disagree": 0}, "mean_difference": -13.3, "mean_absolute_difference_as_percent_of_the_mean_size": 25.5, "mean_absolute_difference_in_changes_between_members_as_percent_of_their_mean_size": 17.6}, "RPBE against r²SCAN+rVV10": {"on_each_member's_sign": {"agree": 3, "disagree": 0}, "on_each_pair's_order": {"agree": 3, "disagree": 0}, "mean_difference": 13.3, "mean_absolute_difference_as_percent_of_the_mean_size": 25.4, "mean_absolute_difference_in_changes_between_members_as_percent_of_their_mean_size": 20.8}}}]}